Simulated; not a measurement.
{"series": "Thermal ALD on W(110) with HCOOH", "what_changes": "the metal's precursor", "about": "These values are gathered from the members' own records, and the series may have further members that aren't given here. A pair of members is compared in the methods that have both. The methods disagree on it if two put it in opposite orders, each by more than any stated margin, and it's otherwise too close to tell if one is within that margin. Signs are counted likewise. A percentage is null where the mean size is within the margin. Agreement between methods doesn't show that they're right.", "quantities": [{"quantity": "the lowest temperature at which the film grows, limited or not, in K", "methods_and_checks": ["Our own mean-field simulations of thermal ALD on one face of the film, every 25 °C from 50 to 650 °C, with rate constants from plane-wave DFT: rev-vdW-DF2's structures and vibrations, and each functional's single points. Doses are 10 Pa of the precursor for 2 s and 100 Pa of each co-reactant for 10 s. optB88-vdW is close kin to rev-vdW-DF2, and RPBE has no dispersion, which can give a molecule a false barrier to landing. The model has only the film's own surface and buries free carbon only where a quantity says so, so it can miss the decomposition that ends a real window. It assumes that by-products never return, so that an uphill cycle can run, that a dose of Si or B limits itself, and that just one layer of a compound film can react in a cycle, and mixes freely. It also assumes that H and a co-reactant's own species don't crowd the precursor's, though in DFT's layers they do. Many windows rest on that, so a note gives rev-vdW-DF2's value with shared crowding where it differs. Each cycle has its own list of steps, whose choice can change a carbon-bearing precursor's growth hundreds of times, and decide whether there is any. A full layer can jam, since a step's products need their whole size in it, which can give a false lack of growth. Growth can be very sensitive to those sizes: making one residue 7% smaller cut one cycle's a hundredfold, and giving fragments that differ only in H their own sizes, in place of one, moved some onsets by over 200 K, in several functionals alike. Growth counts as the film's where it's near its composition, the precursor doesn't go on depositing with its residues, and no one foreign solid stays favoured, with over one atom a nm² of its foreign elements on the face, through all the doses (in unlimited growth, the precursor's) of the last cycle, or of most of the last ones where they swing. One usually is after some dose, so a real film may be impure. Growth doesn't count as self-limited where a longer dose of the precursor, or of a co-reactant with Al or Zn, was found to raise the deposit steeply, to several layers. All four functionals put every checked deposition from a halide, a carbonyl or RuO4 too far uphill, by about half of its enthalpy's mean size, so a lack of growth, or etching, may be false even where they agree. This model missed our pass mark against published processes (70% of each outcome right, and temperatures within 50 K, better than guessing their median and 75% in order). So did an earlier version, whose cases guided its changes. It ran at its own doses, on flat faces, and is fitted to no case, but wasn't built blind to any. Growth counted, self-limited or not, at any temperature that the paper tried, unless one foreign solid stayed favoured. The figures are rev-vdW-DF2's. Its new cases are too few for a pass. Of 6 processes that grew the metal, it grew it in 3, but all of those are just old cases with one more dose. In 6 that grew an oxide or a nitride, it grew no metal, but nothing else either. For 7 precursors, its temperatures of decomposition were a mean 219 K from the published ones (42% of the absolute temperature; +162 K with its sign), or 120 K (23%; +40 K) if their carbon can become graphite, against 85 K for guessing their median. Many of the published ones are only upper bounds, and one is disputed. On the old cases, which are no test of the changes, it grew the metal in 19 of the 24 that did (RPBE in 4, and rev-vdW-DF2 in 2 if every adsorbate crowds every other), and wrongly in 3 of the 11 that didn't. It was off by 78 K (16%; +58 K) in 18 lowest reported temperatures of growth, against 47 K for guessing, and by 267 K (50%; +255 K) in 8 of decomposition, or 126 K (24%; +37 K) with graphite, against 86 K. Temperatures outside 50 to 650 °C count as those ends, and without graphite 9 of the 15 precursors didn't decompose below 650 °C. Most of the processes that grew the metal burn the ligands of Ru, Rh or Ir, and none confirms the model's growth from a chloride, or of a silicide or an aluminide. The model also missed our pass mark on published processes for Co, Cu, Ni, Pt, W and four nitrides, with no silicide or aluminide among them. They were listed beforehand, but the model was then changed after runs on closely related cycles, and a few weren't calculated. In rev-vdW-DF2 it grew the metal in 13 of 15 that did (7 if every adsorbate crowds every other, and 4 in RPBE), though two of those were only a Cu precursor's own decomposition. The count stayed at 13 until more of nitrogen's steps were added, which made it 14, but that came after these results had been seen, so the gain is no test. It grew the metal in just 2 of 12 more that had been set aside as poorer tests. It grew a conducting nitride in 2 of 10 that did, and only from 450 °C. Of 28 that gave an oxide, another nitride or nothing, it wrongly grew the conductor in 11 (4 with that crowding), and nothing in 14. With O₂ or O₃ as the only co-reactant, all 12 processes of Co, Cu, Ni and W really gave oxides, but it gave the metal in 7. It was off by a mean 122 K (23% of the absolute temperature; +89 K with its sign) in 11 lowest reported temperatures of growth, most of all on the nitrides, against 79 K for guessing their median. In 11 temperatures of decomposition, many only bounds and none on Cu or Ni, it was off by 264 K (51%; +264 K), or 135 K (26%; +84 K) with graphite, against 66 K. Those figures count as 650 °C the 2 that didn't grow below that, and the 7 that didn't decompose (1 with graphite)."], "members": [{"member": "W((CH3)3CN)2(N(CH3)2)2", "note": "None up to 923 K in RPBE. With shared crowding, none. At 475 °C rev-vdW-DF2 favours solid WC after W((CH3)3CN)2(N(CH3)2)2, by 0.25 eV an atom; and W17O47 after HCOOH, by 0.75 eV an atom. The model keeps such atoms on top, for another dose to remove, so a real film may be less pure, or that solid. The precursor's carbon has no sink in the model's main runs, so any that stays shuts the face, and limits the growth by assumption. A lack of deposition by the precursor alone, or a window's upper end, is therefore no sign that it's stable. In the other limit, if its carbon can also become graphite with no barrier, which may be too easy, the precursor alone first goes on depositing at 450 °C in rev-vdW-DF2. Only bare C atoms and chains become graphite, so any other fragments can jam the face, and delay that by over 100 K. Near or below the simulated amounts of O*, DFT's layers rebuild the face or react, so their saturation is unsure, and a real face may go on reacting.", "rev-vdW-DF2": 748.0, "r²SCAN+rVV10": 798.0, "optB88-vdW": 748.0}, {"member": "W(C6H6)2", "note": "With shared crowding, none. The cycles already deposit from 548 K in r²SCAN+rVV10 (solid WC), and only the favouring of that solid keeps this from counting. How much of it would form wasn't calculated. At 575 °C rev-vdW-DF2 favours solid WC after W(C6H6)2, by 0.39 eV an atom; and W17O47 after HCOOH, by 0.76 eV an atom. The model keeps such atoms on top, for another dose to remove, so a real film may be less pure, or that solid. The precursor's carbon has no sink in the model's main runs, so any that stays shuts the face, and limits the growth by assumption. A lack of deposition by the precursor alone, or a window's upper end, is therefore no sign that it's stable. In the other limit, if its carbon can also become graphite with no barrier, which may be too easy, the precursor alone first goes on depositing at 200 °C in rev-vdW-DF2. Only bare C atoms and chains become graphite, so any other fragments can jam the face, and delay that by over 100 K. Near or below the simulated amounts of O*, DFT's layers rebuild the face or react, so their saturation is unsure, and a real face may go on reacting.", "rev-vdW-DF2": 848.0, "r²SCAN+rVV10": 873.0, "optB88-vdW": 848.0, "RPBE": 923.0}, {"member": "W(CH3)6", "note": "None up to 923 K in RPBE. With shared crowding, none. At 575 °C rev-vdW-DF2 favours solid WC after W(CH3)6, by 0.39 eV an atom; and W17O47 after HCOOH, by 0.76 eV an atom. The model keeps such atoms on top, for another dose to remove, so a real film may be less pure, or that solid. The precursor's carbon has no sink in the model's main runs, so any that stays shuts the face, and limits the growth by assumption. A lack of deposition by the precursor alone, or a window's upper end, is therefore no sign that it's stable. In the other limit, if its carbon can also become graphite with no barrier, which may be too easy, the precursor alone first goes on depositing at 100 °C in rev-vdW-DF2. Only bare C atoms and chains become graphite, so any other fragments can jam the face, and delay that by over 100 K. Near or below the simulated amounts of O*, DFT's layers rebuild the face or react, so their saturation is unsure, and a real face may go on reacting.", "rev-vdW-DF2": 848.0, "r²SCAN+rVV10": 873.0, "optB88-vdW": 848.0}, {"member": "W(CO)6", "note": "None up to 923 K in RPBE. With shared crowding, none. The cycles already deposit from 523 K in rev-vdW-DF2 (solid W17O47), 548 K in r²SCAN+rVV10 (solid W17O47) and 573 K in optB88-vdW (solid W17O47), and only the favouring of that solid keeps this from counting. How much of it would form wasn't calculated. The precursor's carbon has no sink in the model's main runs, so any that stays shuts the face, and limits the growth by assumption. A lack of deposition by the precursor alone, or a window's upper end, is therefore no sign that it's stable. In the other limit, if its carbon can also become graphite with no barrier, which may be too easy, the precursor alone still stops up to 650 °C in rev-vdW-DF2. Other residues, or fragments that don't reach bare C, can still shut the face, so that is no sign of stability either. Near or below the simulated amounts of O*, DFT's layers rebuild the face or react, so their saturation is unsure, and a real face may go on reacting.", "rev-vdW-DF2": 773.0, "r²SCAN+rVV10": 823.0, "optB88-vdW": 823.0}, {"member": "WBr5", "note": "None up to 923 K in rev-vdW-DF2, r²SCAN+rVV10, optB88-vdW and RPBE. WBr4 (which is assumed to be as volatile as WCl4) leaves as fast as its vapour pressure in the model allows at 150 °C in rev-vdW-DF2; 200 °C in optB88-vdW. That rate is an upper bound, and the pressure can be several powers of ten off, so any etching, onset or end of growth there is unsure. Near or below the simulated amounts of O*, DFT's layers rebuild the face or react, so their saturation is unsure, and a real face may go on reacting."}, {"member": "WCl5", "note": "None up to 923 K in rev-vdW-DF2, r²SCAN+rVV10, optB88-vdW and RPBE. WCl4 leaves as fast as its vapour pressure in the model allows at 125 °C in rev-vdW-DF2; 75 °C in r²SCAN+rVV10; 150 °C in optB88-vdW. That rate is an upper bound, and the pressure can be several powers of ten off, so any etching, onset or end of growth there is unsure. Up to 400 °C the film is etched as WO2Cl2 in only some functionals (350 to 375 °C in RPBE), so that may be their error. Near or below the simulated amounts of O*, DFT's layers rebuild the face or react, so their saturation is unsure, and a real face may go on reacting."}, {"member": "WCl6", "note": "None up to 923 K in rev-vdW-DF2, r²SCAN+rVV10, optB88-vdW and RPBE. WCl5 leaves as fast as its vapour pressure in the model allows at 50 °C in optB88-vdW. That rate is an upper bound, and the pressure can be several powers of ten off, so any etching, onset or end of growth there is unsure. Up to 400 °C the film is etched as WO2Cl2 in only some functionals (350 °C in RPBE), so that may be their error. Near or below the simulated amounts of O*, DFT's layers rebuild the face or react, so their saturation is unsure, and a real face may go on reacting."}, {"member": "WF6", "note": "None up to 923 K in rev-vdW-DF2, r²SCAN+rVV10, optB88-vdW and RPBE. Near or below the simulated amounts of O*, DFT's layers rebuild the face or react, so their saturation is unsure, and a real face may go on reacting."}, {"member": "WH2Cp2", "note": "With shared crowding, none. At 575 °C rev-vdW-DF2 favours solid C after WH2Cp2, by 0.50 eV an atom; and W17O47 after HCOOH, by 0.76 eV an atom. The model keeps such atoms on top, for another dose to remove, so a real film may be less pure, or that solid. As the precursor lands, a ligand already lets go of much of its hold on the metal, so its binding includes that, and its first barriers aren't those of the whole molecule. Whether a search finds such a form is partly chance, and can make similar precursors' binding differ by over 2 eV. The precursor's carbon has no sink in the model's main runs, so any that stays shuts the face, and limits the growth by assumption. A lack of deposition by the precursor alone, or a window's upper end, is therefore no sign that it's stable. In the other limit, if its carbon can also become graphite with no barrier, which may be too easy, the precursor alone first goes on depositing at 150 °C in rev-vdW-DF2. Only bare C atoms and chains become graphite, so any other fragments can jam the face, and delay that by over 100 K. Near or below the simulated amounts of O*, DFT's layers rebuild the face or react, so their saturation is unsure, and a real face may go on reacting.", "rev-vdW-DF2": 848.0, "r²SCAN+rVV10": 873.0, "optB88-vdW": 848.0, "RPBE": 823.0}, {"member": "WO2Cl2", "note": "None up to 923 K in rev-vdW-DF2, r²SCAN+rVV10, optB88-vdW and RPBE. The cycles already deposit from 348 K in r²SCAN+rVV10 (solid C), and only the favouring of that solid keeps this from counting. How much of it would form wasn't calculated. In rev-vdW-DF2 WO2Cl2's dose is over 10,000 times its vapour pressure at 50 °C, so it would probably just condense there. The model doesn't let it, so any growth there may be false. Near or below the simulated amounts of O*, DFT's layers rebuild the face or react, so their saturation is unsure, and a real face may go on reacting."}, {"member": "WOCl4", "note": "None up to 923 K in rev-vdW-DF2, r²SCAN+rVV10, optB88-vdW and RPBE. WCl4 leaves as fast as its vapour pressure in the model allows at 75 to 100 °C in r²SCAN+rVV10. That rate is an upper bound, and the pressure can be several powers of ten off, so any etching, onset or end of growth there is unsure. Up to 400 °C the film is etched as WO2Cl2 in only some functionals (350 °C in RPBE), so that may be their error. Near or below the simulated amounts of O*, DFT's layers rebuild the face or react, so their saturation is unsure, and a real face may go on reacting."}, {"member": "WOF4", "note": "None up to 923 K in rev-vdW-DF2, r²SCAN+rVV10, optB88-vdW and RPBE. WO2F2 leaves as fast as its vapour pressure in the model allows at 200 to 250 °C in r²SCAN+rVV10; 175 to 200 °C in optB88-vdW. That rate is an upper bound, and the pressure can be several powers of ten off, so any etching, onset or end of growth there is unsure. Near or below the simulated amounts of O*, DFT's layers rebuild the face or react, so their saturation is unsure, and a real face may go on reacting."}], "agreement": {"margin": 25.0, "all methods but RPBE": {"on_each_member's_sign": {"agree": 5, "disagree": 0}, "on_each_pair's_order": {"agree": 3, "disagree": 0, "too_close_to_tell": 7}}, "all methods": {"on_each_member's_sign": {"agree": 5, "disagree": 0}, "on_each_pair's_order": {"agree": 3, "disagree": 0, "too_close_to_tell": 7}}, "r²SCAN+rVV10 against rev-vdW-DF2": {"on_each_member's_sign": {"agree": 5, "disagree": 0}, "on_each_pair's_order": {"agree": 6, "disagree": 0, "too_close_to_tell": 4}, "mean_difference": 35.0, "mean_absolute_difference_as_percent_of_the_mean_size": 4.3, "mean_absolute_difference_in_changes_between_members_as_percent_of_their_mean_size": 27.3}, "optB88-vdW against rev-vdW-DF2": {"on_each_member's_sign": {"agree": 5, "disagree": 0}, "on_each_pair's_order": {"agree": 3, "disagree": 0, "too_close_to_tell": 7}, "mean_difference": 10.0, "mean_absolute_difference_as_percent_of_the_mean_size": 1.2, "mean_absolute_difference_in_changes_between_members_as_percent_of_their_mean_size": 36.4}, "RPBE against rev-vdW-DF2": {"on_each_member's_sign": {"agree": 2, "disagree": 0}, "on_each_pair's_order": {"agree": 0, "disagree": 0, "too_close_to_tell": 1}, "mean_difference": 25.0, "mean_absolute_difference_as_percent_of_the_mean_size": 5.9, "mean_absolute_difference_in_changes_between_members_as_percent_of_their_mean_size": null}}}, {"quantity": "the lowest temperature at which one dose of the precursor by itself leaves a C atom a nm² in broken ligands, in K", "methods_and_checks": ["Our own mean-field simulations of thermal ALD on one face of the film, every 25 °C from 50 to 650 °C, with rate constants from plane-wave DFT: rev-vdW-DF2's structures and vibrations, and each functional's single points. Doses are 10 Pa of the precursor for 2 s and 100 Pa of each co-reactant for 10 s. optB88-vdW is close kin to rev-vdW-DF2, and RPBE has no dispersion, which can give a molecule a false barrier to landing. The model has only the film's own surface and buries free carbon only where a quantity says so, so it can miss the decomposition that ends a real window. It assumes that by-products never return, so that an uphill cycle can run, that a dose of Si or B limits itself, and that just one layer of a compound film can react in a cycle, and mixes freely. It also assumes that H and a co-reactant's own species don't crowd the precursor's, though in DFT's layers they do. Many windows rest on that, so a note gives rev-vdW-DF2's value with shared crowding where it differs. Each cycle has its own list of steps, whose choice can change a carbon-bearing precursor's growth hundreds of times, and decide whether there is any. A full layer can jam, since a step's products need their whole size in it, which can give a false lack of growth. Growth can be very sensitive to those sizes: making one residue 7% smaller cut one cycle's a hundredfold, and giving fragments that differ only in H their own sizes, in place of one, moved some onsets by over 200 K, in several functionals alike. Growth counts as the film's where it's near its composition, the precursor doesn't go on depositing with its residues, and no one foreign solid stays favoured, with over one atom a nm² of its foreign elements on the face, through all the doses (in unlimited growth, the precursor's) of the last cycle, or of most of the last ones where they swing. One usually is after some dose, so a real film may be impure. Growth doesn't count as self-limited where a longer dose of the precursor, or of a co-reactant with Al or Zn, was found to raise the deposit steeply, to several layers. All four functionals put every checked deposition from a halide, a carbonyl or RuO4 too far uphill, by about half of its enthalpy's mean size, so a lack of growth, or etching, may be false even where they agree. This model missed our pass mark against published processes (70% of each outcome right, and temperatures within 50 K, better than guessing their median and 75% in order). So did an earlier version, whose cases guided its changes. It ran at its own doses, on flat faces, and is fitted to no case, but wasn't built blind to any. Growth counted, self-limited or not, at any temperature that the paper tried, unless one foreign solid stayed favoured. The figures are rev-vdW-DF2's. Its new cases are too few for a pass. Of 6 processes that grew the metal, it grew it in 3, but all of those are just old cases with one more dose. In 6 that grew an oxide or a nitride, it grew no metal, but nothing else either. For 7 precursors, its temperatures of decomposition were a mean 219 K from the published ones (42% of the absolute temperature; +162 K with its sign), or 120 K (23%; +40 K) if their carbon can become graphite, against 85 K for guessing their median. Many of the published ones are only upper bounds, and one is disputed. On the old cases, which are no test of the changes, it grew the metal in 19 of the 24 that did (RPBE in 4, and rev-vdW-DF2 in 2 if every adsorbate crowds every other), and wrongly in 3 of the 11 that didn't. It was off by 78 K (16%; +58 K) in 18 lowest reported temperatures of growth, against 47 K for guessing, and by 267 K (50%; +255 K) in 8 of decomposition, or 126 K (24%; +37 K) with graphite, against 86 K. Temperatures outside 50 to 650 °C count as those ends, and without graphite 9 of the 15 precursors didn't decompose below 650 °C. Most of the processes that grew the metal burn the ligands of Ru, Rh or Ir, and none confirms the model's growth from a chloride, or of a silicide or an aluminide. The model also missed our pass mark on published processes for Co, Cu, Ni, Pt, W and four nitrides, with no silicide or aluminide among them. They were listed beforehand, but the model was then changed after runs on closely related cycles, and a few weren't calculated. In rev-vdW-DF2 it grew the metal in 13 of 15 that did (7 if every adsorbate crowds every other, and 4 in RPBE), though two of those were only a Cu precursor's own decomposition. The count stayed at 13 until more of nitrogen's steps were added, which made it 14, but that came after these results had been seen, so the gain is no test. It grew the metal in just 2 of 12 more that had been set aside as poorer tests. It grew a conducting nitride in 2 of 10 that did, and only from 450 °C. Of 28 that gave an oxide, another nitride or nothing, it wrongly grew the conductor in 11 (4 with that crowding), and nothing in 14. With O₂ or O₃ as the only co-reactant, all 12 processes of Co, Cu, Ni and W really gave oxides, but it gave the metal in 7. It was off by a mean 122 K (23% of the absolute temperature; +89 K with its sign) in 11 lowest reported temperatures of growth, most of all on the nitrides, against 79 K for guessing their median. In 11 temperatures of decomposition, many only bounds and none on Cu or Ni, it was off by 264 K (51%; +264 K), or 135 K (26%; +84 K) with graphite, against 66 K. Those figures count as 650 °C the 2 that didn't grow below that, and the 7 that didn't decompose (1 with graphite)."], "members": [{"member": "W((CH3)3CN)2(N(CH3)2)2", "note": "Perhaps lower in rev-vdW-DF2, r²SCAN+rVV10, optB88-vdW and RPBE. The precursor's carbon has no sink in the model's main runs, so any that stays shuts the face, and limits the growth by assumption. A lack of deposition by the precursor alone, or a window's upper end, is therefore no sign that it's stable. In the other limit, if its carbon can also become graphite with no barrier, which may be too easy, the precursor alone first goes on depositing at 450 °C in rev-vdW-DF2. Only bare C atoms and chains become graphite, so any other fragments can jam the face, and delay that by over 100 K.", "rev-vdW-DF2": 323.0, "r²SCAN+rVV10": 323.0, "optB88-vdW": 323.0, "RPBE": 323.0}, {"member": "W(C6H6)2", "note": "None up to 923 K in RPBE. Perhaps lower in rev-vdW-DF2, r²SCAN+rVV10 and optB88-vdW. The precursor's carbon has no sink in the model's main runs, so any that stays shuts the face, and limits the growth by assumption. A lack of deposition by the precursor alone, or a window's upper end, is therefore no sign that it's stable. In the other limit, if its carbon can also become graphite with no barrier, which may be too easy, the precursor alone first goes on depositing at 200 °C in rev-vdW-DF2. Only bare C atoms and chains become graphite, so any other fragments can jam the face, and delay that by over 100 K.", "rev-vdW-DF2": 323.0, "r²SCAN+rVV10": 323.0, "optB88-vdW": 323.0}, {"member": "W(CH3)6", "note": "None up to 923 K in RPBE. Perhaps lower in rev-vdW-DF2, r²SCAN+rVV10 and optB88-vdW. The precursor's carbon has no sink in the model's main runs, so any that stays shuts the face, and limits the growth by assumption. A lack of deposition by the precursor alone, or a window's upper end, is therefore no sign that it's stable. In the other limit, if its carbon can also become graphite with no barrier, which may be too easy, the precursor alone first goes on depositing at 100 °C in rev-vdW-DF2. Only bare C atoms and chains become graphite, so any other fragments can jam the face, and delay that by over 100 K.", "rev-vdW-DF2": 323.0, "r²SCAN+rVV10": 323.0, "optB88-vdW": 323.0}, {"member": "W(CO)6", "note": "None up to 923 K in RPBE. Perhaps lower in r²SCAN+rVV10 and optB88-vdW. The precursor's carbon has no sink in the model's main runs, so any that stays shuts the face, and limits the growth by assumption. A lack of deposition by the precursor alone, or a window's upper end, is therefore no sign that it's stable. In the other limit, if its carbon can also become graphite with no barrier, which may be too easy, the precursor alone still stops up to 650 °C in rev-vdW-DF2. Other residues, or fragments that don't reach bare C, can still shut the face, so that is no sign of stability either. Near or below the simulated amounts of O*, DFT's layers rebuild the face or react, so their saturation is unsure, and a real face may go on reacting.", "rev-vdW-DF2": 548.0, "r²SCAN+rVV10": 323.0, "optB88-vdW": 323.0}, {"member": "WH2Cp2", "note": "Perhaps lower in rev-vdW-DF2, r²SCAN+rVV10, optB88-vdW and RPBE. As the precursor lands, a ligand already lets go of much of its hold on the metal, so its binding includes that, and its first barriers aren't those of the whole molecule. Whether a search finds such a form is partly chance, and can make similar precursors' binding differ by over 2 eV. The precursor's carbon has no sink in the model's main runs, so any that stays shuts the face, and limits the growth by assumption. A lack of deposition by the precursor alone, or a window's upper end, is therefore no sign that it's stable. In the other limit, if its carbon can also become graphite with no barrier, which may be too easy, the precursor alone first goes on depositing at 150 °C in rev-vdW-DF2. Only bare C atoms and chains become graphite, so any other fragments can jam the face, and delay that by over 100 K.", "rev-vdW-DF2": 323.0, "r²SCAN+rVV10": 323.0, "optB88-vdW": 323.0, "RPBE": 323.0}], "agreement": {"margin": 25.0, "all methods but RPBE": {"on_each_member's_sign": {"agree": 5, "disagree": 0}, "on_each_pair's_order": {"agree": 0, "disagree": 0, "too_close_to_tell": 10}}, "all methods": {"on_each_member's_sign": {"agree": 5, "disagree": 0}, "on_each_pair's_order": {"agree": 0, "disagree": 0, "too_close_to_tell": 10}}, "r²SCAN+rVV10 against rev-vdW-DF2": {"on_each_member's_sign": {"agree": 5, "disagree": 0}, "on_each_pair's_order": {"agree": 0, "disagree": 0, "too_close_to_tell": 10}, "mean_difference": -45.0, "mean_absolute_difference_as_percent_of_the_mean_size": 12.2, "mean_absolute_difference_in_changes_between_members_as_percent_of_their_mean_size": 100.0}, "optB88-vdW against rev-vdW-DF2": {"on_each_member's_sign": {"agree": 5, "disagree": 0}, "on_each_pair's_order": {"agree": 0, "disagree": 0, "too_close_to_tell": 10}, "mean_difference": -45.0, "mean_absolute_difference_as_percent_of_the_mean_size": 12.2, "mean_absolute_difference_in_changes_between_members_as_percent_of_their_mean_size": 100.0}, "RPBE against rev-vdW-DF2": {"on_each_member's_sign": {"agree": 2, "disagree": 0}, "on_each_pair's_order": {"agree": 0, "disagree": 0, "too_close_to_tell": 1}, "mean_difference": 0.0, "mean_absolute_difference_as_percent_of_the_mean_size": 0.0, "mean_absolute_difference_in_changes_between_members_as_percent_of_their_mean_size": null}}}, {"quantity": "the lowest temperature at which the precursor by itself goes on depositing if its carbon can also become graphite with no barrier, in K", "methods_and_checks": ["Our own mean-field simulations of thermal ALD on one face of the film, every 25 °C from 50 to 650 °C, with rate constants from plane-wave DFT: rev-vdW-DF2's structures and vibrations, and each functional's single points. Doses are 10 Pa of the precursor for 2 s and 100 Pa of each co-reactant for 10 s. optB88-vdW is close kin to rev-vdW-DF2, and RPBE has no dispersion, which can give a molecule a false barrier to landing. The model has only the film's own surface and buries free carbon only where a quantity says so, so it can miss the decomposition that ends a real window. It assumes that by-products never return, so that an uphill cycle can run, that a dose of Si or B limits itself, and that just one layer of a compound film can react in a cycle, and mixes freely. It also assumes that H and a co-reactant's own species don't crowd the precursor's, though in DFT's layers they do. Many windows rest on that, so a note gives rev-vdW-DF2's value with shared crowding where it differs. Each cycle has its own list of steps, whose choice can change a carbon-bearing precursor's growth hundreds of times, and decide whether there is any. A full layer can jam, since a step's products need their whole size in it, which can give a false lack of growth. Growth can be very sensitive to those sizes: making one residue 7% smaller cut one cycle's a hundredfold, and giving fragments that differ only in H their own sizes, in place of one, moved some onsets by over 200 K, in several functionals alike. Growth counts as the film's where it's near its composition, the precursor doesn't go on depositing with its residues, and no one foreign solid stays favoured, with over one atom a nm² of its foreign elements on the face, through all the doses (in unlimited growth, the precursor's) of the last cycle, or of most of the last ones where they swing. One usually is after some dose, so a real film may be impure. Growth doesn't count as self-limited where a longer dose of the precursor, or of a co-reactant with Al or Zn, was found to raise the deposit steeply, to several layers. All four functionals put every checked deposition from a halide, a carbonyl or RuO4 too far uphill, by about half of its enthalpy's mean size, so a lack of growth, or etching, may be false even where they agree. This model missed our pass mark against published processes (70% of each outcome right, and temperatures within 50 K, better than guessing their median and 75% in order). So did an earlier version, whose cases guided its changes. It ran at its own doses, on flat faces, and is fitted to no case, but wasn't built blind to any. Growth counted, self-limited or not, at any temperature that the paper tried, unless one foreign solid stayed favoured. The figures are rev-vdW-DF2's. Its new cases are too few for a pass. Of 6 processes that grew the metal, it grew it in 3, but all of those are just old cases with one more dose. In 6 that grew an oxide or a nitride, it grew no metal, but nothing else either. For 7 precursors, its temperatures of decomposition were a mean 219 K from the published ones (42% of the absolute temperature; +162 K with its sign), or 120 K (23%; +40 K) if their carbon can become graphite, against 85 K for guessing their median. Many of the published ones are only upper bounds, and one is disputed. On the old cases, which are no test of the changes, it grew the metal in 19 of the 24 that did (RPBE in 4, and rev-vdW-DF2 in 2 if every adsorbate crowds every other), and wrongly in 3 of the 11 that didn't. It was off by 78 K (16%; +58 K) in 18 lowest reported temperatures of growth, against 47 K for guessing, and by 267 K (50%; +255 K) in 8 of decomposition, or 126 K (24%; +37 K) with graphite, against 86 K. Temperatures outside 50 to 650 °C count as those ends, and without graphite 9 of the 15 precursors didn't decompose below 650 °C. Most of the processes that grew the metal burn the ligands of Ru, Rh or Ir, and none confirms the model's growth from a chloride, or of a silicide or an aluminide. The model also missed our pass mark on published processes for Co, Cu, Ni, Pt, W and four nitrides, with no silicide or aluminide among them. They were listed beforehand, but the model was then changed after runs on closely related cycles, and a few weren't calculated. In rev-vdW-DF2 it grew the metal in 13 of 15 that did (7 if every adsorbate crowds every other, and 4 in RPBE), though two of those were only a Cu precursor's own decomposition. The count stayed at 13 until more of nitrogen's steps were added, which made it 14, but that came after these results had been seen, so the gain is no test. It grew the metal in just 2 of 12 more that had been set aside as poorer tests. It grew a conducting nitride in 2 of 10 that did, and only from 450 °C. Of 28 that gave an oxide, another nitride or nothing, it wrongly grew the conductor in 11 (4 with that crowding), and nothing in 14. With O₂ or O₃ as the only co-reactant, all 12 processes of Co, Cu, Ni and W really gave oxides, but it gave the metal in 7. It was off by a mean 122 K (23% of the absolute temperature; +89 K with its sign) in 11 lowest reported temperatures of growth, most of all on the nitrides, against 79 K for guessing their median. In 11 temperatures of decomposition, many only bounds and none on Cu or Ni, it was off by 264 K (51%; +264 K), or 135 K (26%; +84 K) with graphite, against 66 K. Those figures count as 650 °C the 2 that didn't grow below that, and the 7 that didn't decompose (1 with graphite)."], "members": [{"member": "W((CH3)3CN)2(N(CH3)2)2", "note": "No temperature can be given in RPBE. The precursor's carbon has no sink in the model's main runs, so any that stays shuts the face, and limits the growth by assumption. A lack of deposition by the precursor alone, or a window's upper end, is therefore no sign that it's stable. In the other limit, if its carbon can also become graphite with no barrier, which may be too easy, the precursor alone first goes on depositing at 450 °C in rev-vdW-DF2. Only bare C atoms and chains become graphite, so any other fragments can jam the face, and delay that by over 100 K.", "rev-vdW-DF2": 723.0, "r²SCAN+rVV10": 798.0, "optB88-vdW": 723.0}, {"member": "W(C6H6)2", "note": "No temperature can be given in RPBE. The precursor's carbon has no sink in the model's main runs, so any that stays shuts the face, and limits the growth by assumption. A lack of deposition by the precursor alone, or a window's upper end, is therefore no sign that it's stable. In the other limit, if its carbon can also become graphite with no barrier, which may be too easy, the precursor alone first goes on depositing at 200 °C in rev-vdW-DF2. Only bare C atoms and chains become graphite, so any other fragments can jam the face, and delay that by over 100 K.", "rev-vdW-DF2": 473.0, "r²SCAN+rVV10": 498.0, "optB88-vdW": 423.0}, {"member": "W(CH3)6", "note": "No temperature can be given in RPBE. With shared crowding, 423 K. The precursor's carbon has no sink in the model's main runs, so any that stays shuts the face, and limits the growth by assumption. A lack of deposition by the precursor alone, or a window's upper end, is therefore no sign that it's stable. In the other limit, if its carbon can also become graphite with no barrier, which may be too easy, the precursor alone first goes on depositing at 100 °C in rev-vdW-DF2. Only bare C atoms and chains become graphite, so any other fragments can jam the face, and delay that by over 100 K.", "rev-vdW-DF2": 373.0, "r²SCAN+rVV10": 398.0, "optB88-vdW": 373.0}, {"member": "W(CO)6", "note": "No temperature can be given in rev-vdW-DF2, r²SCAN+rVV10, optB88-vdW and RPBE. The precursor's carbon has no sink in the model's main runs, so any that stays shuts the face, and limits the growth by assumption. A lack of deposition by the precursor alone, or a window's upper end, is therefore no sign that it's stable. In the other limit, if its carbon can also become graphite with no barrier, which may be too easy, the precursor alone still stops up to 650 °C in rev-vdW-DF2. Other residues, or fragments that don't reach bare C, can still shut the face, so that is no sign of stability either. Near or below the simulated amounts of O*, DFT's layers rebuild the face or react, so their saturation is unsure, and a real face may go on reacting."}, {"member": "WH2Cp2", "note": "With shared crowding, 448 K. As the precursor lands, a ligand already lets go of much of its hold on the metal, so its binding includes that, and its first barriers aren't those of the whole molecule. Whether a search finds such a form is partly chance, and can make similar precursors' binding differ by over 2 eV. The precursor's carbon has no sink in the model's main runs, so any that stays shuts the face, and limits the growth by assumption. A lack of deposition by the precursor alone, or a window's upper end, is therefore no sign that it's stable. In the other limit, if its carbon can also become graphite with no barrier, which may be too easy, the precursor alone first goes on depositing at 150 °C in rev-vdW-DF2. Only bare C atoms and chains become graphite, so any other fragments can jam the face, and delay that by over 100 K.", "rev-vdW-DF2": 423.0, "r²SCAN+rVV10": 448.0, "optB88-vdW": 423.0, "RPBE": 373.0}], "agreement": {"margin": 25.0, "all methods but RPBE": {"on_each_member's_sign": {"agree": 4, "disagree": 0}, "on_each_pair's_order": {"agree": 5, "disagree": 0, "too_close_to_tell": 1}}, "all methods": {"on_each_member's_sign": {"agree": 4, "disagree": 0}, "on_each_pair's_order": {"agree": 5, "disagree": 0, "too_close_to_tell": 1}}, "r²SCAN+rVV10 against rev-vdW-DF2": {"on_each_member's_sign": {"agree": 4, "disagree": 0}, "on_each_pair's_order": {"agree": 6, "disagree": 0}, "mean_difference": 37.5, "mean_absolute_difference_as_percent_of_the_mean_size": 7.5, "mean_absolute_difference_in_changes_between_members_as_percent_of_their_mean_size": 13.6}, "optB88-vdW against rev-vdW-DF2": {"on_each_member's_sign": {"agree": 4, "disagree": 0}, "on_each_pair's_order": {"agree": 5, "disagree": 0, "too_close_to_tell": 1}, "mean_difference": -12.5, "mean_absolute_difference_as_percent_of_the_mean_size": 2.5, "mean_absolute_difference_in_changes_between_members_as_percent_of_their_mean_size": 13.6}}}, {"quantity": "the width of the film's window of self-limited growth up to 400 °C, in K (25 for each temperature in it)", "methods_and_checks": ["Our own mean-field simulations of thermal ALD on one face of the film, every 25 °C from 50 to 650 °C, with rate constants from plane-wave DFT: rev-vdW-DF2's structures and vibrations, and each functional's single points. Doses are 10 Pa of the precursor for 2 s and 100 Pa of each co-reactant for 10 s. optB88-vdW is close kin to rev-vdW-DF2, and RPBE has no dispersion, which can give a molecule a false barrier to landing. The model has only the film's own surface and buries free carbon only where a quantity says so, so it can miss the decomposition that ends a real window. It assumes that by-products never return, so that an uphill cycle can run, that a dose of Si or B limits itself, and that just one layer of a compound film can react in a cycle, and mixes freely. It also assumes that H and a co-reactant's own species don't crowd the precursor's, though in DFT's layers they do. Many windows rest on that, so a note gives rev-vdW-DF2's value with shared crowding where it differs. Each cycle has its own list of steps, whose choice can change a carbon-bearing precursor's growth hundreds of times, and decide whether there is any. A full layer can jam, since a step's products need their whole size in it, which can give a false lack of growth. Growth can be very sensitive to those sizes: making one residue 7% smaller cut one cycle's a hundredfold, and giving fragments that differ only in H their own sizes, in place of one, moved some onsets by over 200 K, in several functionals alike. Growth counts as the film's where it's near its composition, the precursor doesn't go on depositing with its residues, and no one foreign solid stays favoured, with over one atom a nm² of its foreign elements on the face, through all the doses (in unlimited growth, the precursor's) of the last cycle, or of most of the last ones where they swing. One usually is after some dose, so a real film may be impure. Growth doesn't count as self-limited where a longer dose of the precursor, or of a co-reactant with Al or Zn, was found to raise the deposit steeply, to several layers. All four functionals put every checked deposition from a halide, a carbonyl or RuO4 too far uphill, by about half of its enthalpy's mean size, so a lack of growth, or etching, may be false even where they agree. This model missed our pass mark against published processes (70% of each outcome right, and temperatures within 50 K, better than guessing their median and 75% in order). So did an earlier version, whose cases guided its changes. It ran at its own doses, on flat faces, and is fitted to no case, but wasn't built blind to any. Growth counted, self-limited or not, at any temperature that the paper tried, unless one foreign solid stayed favoured. The figures are rev-vdW-DF2's. Its new cases are too few for a pass. Of 6 processes that grew the metal, it grew it in 3, but all of those are just old cases with one more dose. In 6 that grew an oxide or a nitride, it grew no metal, but nothing else either. For 7 precursors, its temperatures of decomposition were a mean 219 K from the published ones (42% of the absolute temperature; +162 K with its sign), or 120 K (23%; +40 K) if their carbon can become graphite, against 85 K for guessing their median. Many of the published ones are only upper bounds, and one is disputed. On the old cases, which are no test of the changes, it grew the metal in 19 of the 24 that did (RPBE in 4, and rev-vdW-DF2 in 2 if every adsorbate crowds every other), and wrongly in 3 of the 11 that didn't. It was off by 78 K (16%; +58 K) in 18 lowest reported temperatures of growth, against 47 K for guessing, and by 267 K (50%; +255 K) in 8 of decomposition, or 126 K (24%; +37 K) with graphite, against 86 K. Temperatures outside 50 to 650 °C count as those ends, and without graphite 9 of the 15 precursors didn't decompose below 650 °C. Most of the processes that grew the metal burn the ligands of Ru, Rh or Ir, and none confirms the model's growth from a chloride, or of a silicide or an aluminide. The model also missed our pass mark on published processes for Co, Cu, Ni, Pt, W and four nitrides, with no silicide or aluminide among them. They were listed beforehand, but the model was then changed after runs on closely related cycles, and a few weren't calculated. In rev-vdW-DF2 it grew the metal in 13 of 15 that did (7 if every adsorbate crowds every other, and 4 in RPBE), though two of those were only a Cu precursor's own decomposition. The count stayed at 13 until more of nitrogen's steps were added, which made it 14, but that came after these results had been seen, so the gain is no test. It grew the metal in just 2 of 12 more that had been set aside as poorer tests. It grew a conducting nitride in 2 of 10 that did, and only from 450 °C. Of 28 that gave an oxide, another nitride or nothing, it wrongly grew the conductor in 11 (4 with that crowding), and nothing in 14. With O₂ or O₃ as the only co-reactant, all 12 processes of Co, Cu, Ni and W really gave oxides, but it gave the metal in 7. It was off by a mean 122 K (23% of the absolute temperature; +89 K with its sign) in 11 lowest reported temperatures of growth, most of all on the nitrides, against 79 K for guessing their median. In 11 temperatures of decomposition, many only bounds and none on Cu or Ni, it was off by 264 K (51%; +264 K), or 135 K (26%; +84 K) with graphite, against 66 K. Those figures count as 650 °C the 2 that didn't grow below that, and the 7 that didn't decompose (1 with graphite)."], "members": [{"member": "W((CH3)3CN)2(N(CH3)2)2", "note": "The precursor's carbon has no sink in the model's main runs, so any that stays shuts the face, and limits the growth by assumption. A lack of deposition by the precursor alone, or a window's upper end, is therefore no sign that it's stable. In the other limit, if its carbon can also become graphite with no barrier, which may be too easy, the precursor alone first goes on depositing at 450 °C in rev-vdW-DF2. Only bare C atoms and chains become graphite, so any other fragments can jam the face, and delay that by over 100 K. Near or below the simulated amounts of O*, DFT's layers rebuild the face or react, so their saturation is unsure, and a real face may go on reacting.", "rev-vdW-DF2": 0.0, "r²SCAN+rVV10": 0.0, "optB88-vdW": 0.0, "RPBE": 0.0}, {"member": "W(C6H6)2", "note": "The precursor's carbon has no sink in the model's main runs, so any that stays shuts the face, and limits the growth by assumption. A lack of deposition by the precursor alone, or a window's upper end, is therefore no sign that it's stable. In the other limit, if its carbon can also become graphite with no barrier, which may be too easy, the precursor alone first goes on depositing at 200 °C in rev-vdW-DF2. Only bare C atoms and chains become graphite, so any other fragments can jam the face, and delay that by over 100 K. Near or below the simulated amounts of O*, DFT's layers rebuild the face or react, so their saturation is unsure, and a real face may go on reacting.", "rev-vdW-DF2": 0.0, "r²SCAN+rVV10": 0.0, "optB88-vdW": 0.0, "RPBE": 0.0}, {"member": "W(CH3)6", "note": "The precursor's carbon has no sink in the model's main runs, so any that stays shuts the face, and limits the growth by assumption. A lack of deposition by the precursor alone, or a window's upper end, is therefore no sign that it's stable. In the other limit, if its carbon can also become graphite with no barrier, which may be too easy, the precursor alone first goes on depositing at 100 °C in rev-vdW-DF2. Only bare C atoms and chains become graphite, so any other fragments can jam the face, and delay that by over 100 K. Near or below the simulated amounts of O*, DFT's layers rebuild the face or react, so their saturation is unsure, and a real face may go on reacting.", "rev-vdW-DF2": 0.0, "r²SCAN+rVV10": 0.0, "optB88-vdW": 0.0, "RPBE": 0.0}, {"member": "W(CO)6", "note": "The precursor's carbon has no sink in the model's main runs, so any that stays shuts the face, and limits the growth by assumption. A lack of deposition by the precursor alone, or a window's upper end, is therefore no sign that it's stable. In the other limit, if its carbon can also become graphite with no barrier, which may be too easy, the precursor alone still stops up to 650 °C in rev-vdW-DF2. Other residues, or fragments that don't reach bare C, can still shut the face, so that is no sign of stability either. Near or below the simulated amounts of O*, DFT's layers rebuild the face or react, so their saturation is unsure, and a real face may go on reacting.", "rev-vdW-DF2": 0.0, "r²SCAN+rVV10": 0.0, "optB88-vdW": 0.0, "RPBE": 0.0}, {"member": "WBr5", "note": "WBr4 (which is assumed to be as volatile as WCl4) leaves as fast as its vapour pressure in the model allows at 150 °C in rev-vdW-DF2; 200 °C in optB88-vdW. That rate is an upper bound, and the pressure can be several powers of ten off, so any etching, onset or end of growth there is unsure. Near or below the simulated amounts of O*, DFT's layers rebuild the face or react, so their saturation is unsure, and a real face may go on reacting.", "rev-vdW-DF2": 0.0, "r²SCAN+rVV10": 0.0, "optB88-vdW": 0.0, "RPBE": 0.0}, {"member": "WCl5", "note": "WCl4 leaves as fast as its vapour pressure in the model allows at 125 °C in rev-vdW-DF2; 75 °C in r²SCAN+rVV10; 150 °C in optB88-vdW. That rate is an upper bound, and the pressure can be several powers of ten off, so any etching, onset or end of growth there is unsure. Up to 400 °C the film is etched as WO2Cl2 in only some functionals (350 to 375 °C in RPBE), so that may be their error. Near or below the simulated amounts of O*, DFT's layers rebuild the face or react, so their saturation is unsure, and a real face may go on reacting.", "rev-vdW-DF2": 0.0, "r²SCAN+rVV10": 0.0, "optB88-vdW": 0.0, "RPBE": 0.0}, {"member": "WCl6", "note": "WCl5 leaves as fast as its vapour pressure in the model allows at 50 °C in optB88-vdW. That rate is an upper bound, and the pressure can be several powers of ten off, so any etching, onset or end of growth there is unsure. Up to 400 °C the film is etched as WO2Cl2 in only some functionals (350 °C in RPBE), so that may be their error. Near or below the simulated amounts of O*, DFT's layers rebuild the face or react, so their saturation is unsure, and a real face may go on reacting.", "rev-vdW-DF2": 0.0, "r²SCAN+rVV10": 0.0, "optB88-vdW": 0.0, "RPBE": 0.0}, {"member": "WF6", "note": "Near or below the simulated amounts of O*, DFT's layers rebuild the face or react, so their saturation is unsure, and a real face may go on reacting.", "rev-vdW-DF2": 0.0, "r²SCAN+rVV10": 0.0, "optB88-vdW": 0.0, "RPBE": 0.0}, {"member": "WH2Cp2", "note": "As the precursor lands, a ligand already lets go of much of its hold on the metal, so its binding includes that, and its first barriers aren't those of the whole molecule. Whether a search finds such a form is partly chance, and can make similar precursors' binding differ by over 2 eV. The precursor's carbon has no sink in the model's main runs, so any that stays shuts the face, and limits the growth by assumption. A lack of deposition by the precursor alone, or a window's upper end, is therefore no sign that it's stable. In the other limit, if its carbon can also become graphite with no barrier, which may be too easy, the precursor alone first goes on depositing at 150 °C in rev-vdW-DF2. Only bare C atoms and chains become graphite, so any other fragments can jam the face, and delay that by over 100 K. Near or below the simulated amounts of O*, DFT's layers rebuild the face or react, so their saturation is unsure, and a real face may go on reacting.", "rev-vdW-DF2": 0.0, "r²SCAN+rVV10": 0.0, "optB88-vdW": 0.0, "RPBE": 0.0}, {"member": "WO2Cl2", "note": "In rev-vdW-DF2 WO2Cl2's dose is over 10,000 times its vapour pressure at 50 °C, so it would probably just condense there. The model doesn't let it, so any growth there may be false. Near or below the simulated amounts of O*, DFT's layers rebuild the face or react, so their saturation is unsure, and a real face may go on reacting.", "rev-vdW-DF2": 0.0, "r²SCAN+rVV10": 0.0, "optB88-vdW": 0.0, "RPBE": 0.0}, {"member": "WOCl4", "note": "WCl4 leaves as fast as its vapour pressure in the model allows at 75 to 100 °C in r²SCAN+rVV10. That rate is an upper bound, and the pressure can be several powers of ten off, so any etching, onset or end of growth there is unsure. Up to 400 °C the film is etched as WO2Cl2 in only some functionals (350 °C in RPBE), so that may be their error. Near or below the simulated amounts of O*, DFT's layers rebuild the face or react, so their saturation is unsure, and a real face may go on reacting.", "rev-vdW-DF2": 0.0, "r²SCAN+rVV10": 0.0, "optB88-vdW": 0.0, "RPBE": 0.0}, {"member": "WOF4", "note": "WO2F2 leaves as fast as its vapour pressure in the model allows at 200 to 250 °C in r²SCAN+rVV10; 175 to 200 °C in optB88-vdW. That rate is an upper bound, and the pressure can be several powers of ten off, so any etching, onset or end of growth there is unsure. Near or below the simulated amounts of O*, DFT's layers rebuild the face or react, so their saturation is unsure, and a real face may go on reacting.", "rev-vdW-DF2": 0.0, "r²SCAN+rVV10": 0.0, "optB88-vdW": 0.0, "RPBE": 0.0}], "agreement": {"margin": 25.0, "all methods but RPBE": {"on_each_member's_sign": {"agree": 0, "disagree": 0, "too_close_to_tell": 12}, "on_each_pair's_order": {"agree": 0, "disagree": 0, "too_close_to_tell": 66}}, "all methods": {"on_each_member's_sign": {"agree": 0, "disagree": 0, "too_close_to_tell": 12}, "on_each_pair's_order": {"agree": 0, "disagree": 0, "too_close_to_tell": 66}}, "r²SCAN+rVV10 against rev-vdW-DF2": {"on_each_member's_sign": {"agree": 0, "disagree": 0, "too_close_to_tell": 12}, "on_each_pair's_order": {"agree": 0, "disagree": 0, "too_close_to_tell": 66}, "mean_difference": 0.0, "mean_absolute_difference_as_percent_of_the_mean_size": null, "mean_absolute_difference_in_changes_between_members_as_percent_of_their_mean_size": null}, "optB88-vdW against rev-vdW-DF2": {"on_each_member's_sign": {"agree": 0, "disagree": 0, "too_close_to_tell": 12}, "on_each_pair's_order": {"agree": 0, "disagree": 0, "too_close_to_tell": 66}, "mean_difference": 0.0, "mean_absolute_difference_as_percent_of_the_mean_size": null, "mean_absolute_difference_in_changes_between_members_as_percent_of_their_mean_size": null}, "RPBE against rev-vdW-DF2": {"on_each_member's_sign": {"agree": 0, "disagree": 0, "too_close_to_tell": 12}, "on_each_pair's_order": {"agree": 0, "disagree": 0, "too_close_to_tell": 66}, "mean_difference": 0.0, "mean_absolute_difference_as_percent_of_the_mean_size": null, "mean_absolute_difference_in_changes_between_members_as_percent_of_their_mean_size": null}}}]}